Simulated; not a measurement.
{"series": "Local modes of N_Si in β-Si₃N₄, by charge", "what_changes": "the charge", "about": "These values are gathered from the members' own records, and the series may have further members that aren't given here. A pair of members is compared in the methods that have both. The methods disagree on it if two put it in opposite orders, each by more than any stated margin, and it's otherwise too close to tell if one is within that margin. Signs are counted likewise. A percentage is null where the mean size is within the margin. Agreement between methods doesn't show that they're right.", "quantities": [{"quantity": "the harmonic wavenumber of the highest local vibrational mode of the defect's light atoms and their neighbours, in cm⁻¹", "methods_and_checks": ["Plane-wave PAW DFT in VASP, by finite displacements, in cells of 64 to 224 sites. Each method relaxes the defect itself, on one fixed lattice. A mode counts as local only outside the host's phonon bands, so a defect with none may still vibrate faster than one whose mode lies in a gap between them. Another method's value is for the mode that is highest in r²SCAN, though it may not be that method's own highest. It's r²SCAN's value times their ratio, which may be from a smaller cell or fewer k-points. A small v is a vacancy. For modes of heavier atoms, r²SCAN passed a check against 45 measured lines in semiconductors, with none in an oxide. It found no mode for one. Its harmonic values of the rest were 2.0% off on average and 9% at worst, and its changes between defects in one host were 8% off, with the right sign in 269 of the 270 that were over 3%. HSE06 was about 2% off, and PBEsol and RPBE 3 to 4% too low."], "members": [{"member": "-3", "note": "In r²SCAN it lies in the gap between the host's phonon bands, from 735 to 854 cm⁻¹, but so near them that the longest longitudinal optical waves, which the cell lacks, may reach it. The light atom with the largest share is N (21%), which is nearest to N at 1.48 Å and N at 1.63 Å. The defect's other atoms may have a mode that lies higher, and above the bands.", "r²SCAN": 776.0, "HSE06": 788.0, "PBEsol": 774.0, "RPBE": 771.0}, {"member": "-2", "note": "In r²SCAN it lies in the gap between the host's phonon bands, from 735 to 854 cm⁻¹. The light atom with the largest share is N (24%), which is nearest to N at 1.44 Å and N at 1.45 Å. The defect has another mode, which lies higher and above the bands, but has no value here.", "r²SCAN": 805.0, "RPBE": 801.0}, {"member": "-1", "note": "In r²SCAN it lies 1% above the host's phonon bands, but so near them that the longest longitudinal optical waves, which the cell lacks, may reach it. The light atom with the largest share is N (34%), which is nearest to N at 1.33 Å and N at 1.37 Å. The defect has another mode, which lies higher and above the bands, but has no value here.", "r²SCAN": 1133.0, "HSE06": 1249.0, "PBEsol": 1132.0, "RPBE": 1105.0}, {"member": "0", "note": "In r²SCAN it lies in the gap between the host's phonon bands, from 735 to 854 cm⁻¹. It's mostly a motion of the atoms about the light ones. The defect's other atoms may have a mode that lies higher, and above the bands.", "r²SCAN": 830.0, "HSE06": 834.0, "PBEsol": 832.0, "RPBE": 830.0}, {"member": "+1", "note": "In r²SCAN it lies in the gap between the host's phonon bands, from 735 to 854 cm⁻¹. It's mostly a motion of the atoms about the light ones.", "r²SCAN": 806.0, "HSE06": 843.0, "PBEsol": 820.0, "RPBE": 811.0}, {"member": "+2", "note": "In r²SCAN it lies 7% above the host's phonon bands. The light atom with the largest share is N (58%), which is nearest to N at 1.35 Å and N at 1.37 Å.", "r²SCAN": 1201.0, "HSE06": 1260.0, "PBEsol": 1198.0, "RPBE": 1184.0}], "agreement": {"margin": 10.0, "all methods": {"on_each_member's_sign": {"agree": 6, "disagree": 0}, "on_each_pair's_order": {"agree": 13, "disagree": 0, "too_close_to_tell": 2}}, "RPBE against r²SCAN": {"on_each_member's_sign": {"agree": 6, "disagree": 0}, "on_each_pair's_order": {"agree": 14, "disagree": 0, "too_close_to_tell": 1}, "mean_difference": -8.17, "mean_absolute_difference_as_percent_of_the_mean_size": 1.1, "mean_absolute_difference_in_changes_between_members_as_percent_of_their_mean_size": 6.9}, "HSE06 against r²SCAN": {"on_each_member's_sign": {"agree": 5, "disagree": 0}, "on_each_pair's_order": {"agree": 9, "disagree": 0, "too_close_to_tell": 1}, "mean_difference": 45.6, "mean_absolute_difference_as_percent_of_the_mean_size": 4.8, "mean_absolute_difference_in_changes_between_members_as_percent_of_their_mean_size": 23.0}, "PBEsol against r²SCAN": {"on_each_member's_sign": {"agree": 5, "disagree": 0}, "on_each_pair's_order": {"agree": 10, "disagree": 0}, "mean_difference": 2.0, "mean_absolute_difference_as_percent_of_the_mean_size": 0.5, "mean_absolute_difference_in_changes_between_members_as_percent_of_their_mean_size": 3.2}}}]}